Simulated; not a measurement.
{"material": "amorphous Si₇₅Al₂₅ oxide", "family": "silicate, aluminate and oxynitride glasses", "design": {"Al": 25, "Mg": 0, "Sr": 0, "La": 0, "Y": 0, "Sc": 0, "Ta": 0, "Ti": 0, "nitrogen": 0}, "nominal_atomic_percent": {"Si": 26.09, "Al": 8.7, "O": 65.22}, "method": "One small cell of this glass, which a learned potential quenched from the melt. r²SCAN in the DFT code relaxed the atoms without spin, in a cell whose volume the potential had set, and HSE06 was run on the result. A gap lies between a cell's highest filled and lowest empty levels at Γ, so tail and defect states count. The formation energy is from the elements' crystals and O₂ and N₂ molecules, with no correction. The quench is many orders of magnitude faster than any real melt's, and the glass has no hydrogen or pores, so a deposited film may be denser or lighter. This composition may crystallise or unmix when it is really melted.", "check_against_measurements": "None of these values has been checked against measurements.", "atoms_in_the_cell": {"Al": 8, "O": 54, "Si": 21}, "shows_crystalline_order": false, "formation_energy_ev_per_atom": -2.944, "r2scan_gap_ev": 5.074, "hse06_gap_ev": 6.201, "relaxation": {"converged": true, "steps": 6, "energy_change_ev": -0.099, "largest_force_left_ev_per_angstrom": 0.028}, "structure_from_the_learned_potential": {"cubic_cell_side_angstrom": 10.64, "positions_angstrom": {"Al": [[3.087, 4.206, 0.506], [0.941, 9.832, 9.04], [9.493, 2.68, 6.021], [7.245, 10.437, 1.532], [10.161, 3.517, 3.053], [3.404, 10.019, 7.737], [3.119, 1.88, 2.321], [1.493, 1.702, 4.578]], "O": [[8.276, 1.381, 8.936], [6.566, 3.743, 0.771], [7.818, 5.938, 0.721], [9.522, 8.829, 4.45], [9.379, 3.68, 9.242], [4.465, 9.461, 9.015], [2.188, 2.034, 6.117], [3.196, 0.921, 3.815], [3.016, 5.128, 1.96], [2.067, 0.613, 8.348], [3.398, 7.35, 6.212], [6.522, 5.263, 2.931], [1.039, 8.144, 5.514], [6.929, 3.471, 8.183], [6.226, 0.991, 7.357], [7.324, 9.797, 5.655], [7.087, 9.711, 9.199], [1.791, 3.06, 0.552], [2.72, 5.346, 4.602], [9.879, 9.879, 8.754], [3.758, 4.894, 7.0], [7.938, 5.831, 8.67], [0.085, 1.45, 10.084], [8.657, 4.015, 2.445], [10.508, 1.959, 7.536], [4.202, 2.707, 1.164], [3.18, 5.063, 9.652], [3.288, 9.02, 1.527], [2.269, 3.029, 3.369], [8.746, 7.901, 10.01], [0.737, 0.119, 4.77], [1.178, 9.378, 0.051], [5.155, 7.355, 2.6], [9.0, 4.191, 6.729], [8.162, 1.666, 5.71], [1.587, 6.187, 7.629], [10.563, 2.753, 4.655], [0.562, 4.919, 3.055], [6.127, 7.385, 9.837], [10.473, 2.098, 2.065], [1.837, 3.47, 8.229], [1.943, 0.702, 1.452], [1.015, 9.088, 2.834], [4.817, 9.67, 3.532], [1.972, 8.837, 7.889], [7.547, 9.761, 3.032], [5.654, 1.067, 4.867], [5.245, 6.006, 5.003], [3.843, 10.208, 6.079], [7.248, 7.498, 4.29], [5.726, 1.814, 9.81], [6.337, 1.247, 1.673], [8.606, 10.304, 0.501], [5.749, 9.358, 0.881]], "Si": [[6.059, 6.567, 3.724], [4.735, 8.832, 2.175], [1.598, 2.032, 7.566], [5.771, 2.363, 0.706], [7.927, 8.985, 4.358], [5.768, 8.978, 9.8], [9.695, 2.111, 9.026], [3.81, 5.854, 5.682], [1.781, 9.606, 1.499], [7.442, 4.724, 1.735], [6.756, 1.902, 8.56], [2.132, 4.713, 3.232], [8.651, 9.507, 9.744], [0.795, 1.867, 0.848], [8.304, 4.365, 8.155], [0.439, 9.238, 4.402], [6.892, 0.722, 5.874], [4.353, 0.116, 4.665], [1.896, 7.592, 6.787], [7.637, 6.735, 9.98], [2.592, 4.938, 8.155]]}}, "structure_relaxed_by_dft": {"cubic_cell_side_angstrom": 10.64, "positions_angstrom": {"Al": [[3.077, 4.227, 0.498], [0.941, 9.832, 9.046], [9.469, 2.709, 6.015], [7.29, 10.465, 1.552], [10.135, 3.521, 3.037], [3.415, 9.999, 7.732], [3.127, 1.879, 2.325], [1.451, 1.722, 4.579]], "O": [[8.283, 1.396, 8.944], [6.539, 3.77, 0.739], [7.821, 5.943, 0.728], [9.515, 8.837, 4.447], [9.371, 3.694, 9.249], [4.47, 9.47, 9.029], [2.173, 2.056, 6.108], [3.246, 0.894, 3.786], [3.047, 5.093, 1.982], [2.075, 0.616, 8.341], [3.375, 7.337, 6.188], [6.515, 5.25, 2.932], [1.034, 8.156, 5.52], [6.936, 3.46, 8.176], [6.224, 0.969, 7.368], [7.326, 9.781, 5.672], [7.097, 9.705, 9.217], [1.78, 3.085, 0.566], [2.676, 5.321, 4.606], [9.888, 9.851, 8.751], [3.751, 4.892, 6.985], [7.909, 5.831, 8.671], [0.09, 1.469, 10.085], [8.623, 3.974, 2.415], [10.514, 1.974, 7.54], [4.204, 2.688, 1.149], [3.201, 5.081, 9.641], [3.303, 9.063, 1.55], [2.237, 2.994, 3.371], [8.746, 7.897, 10.004], [0.746, 0.123, 4.767], [1.193, 9.376, 0.056], [5.164, 7.343, 2.561], [8.998, 4.215, 6.728], [8.167, 1.654, 5.747], [1.589, 6.189, 7.633], [10.531, 2.762, 4.646], [0.556, 4.901, 3.006], [6.125, 7.393, 9.854], [10.447, 2.093, 2.054], [1.86, 3.468, 8.244], [1.926, 0.722, 1.455], [1.018, 9.089, 2.835], [4.846, 9.608, 3.591], [1.98, 8.828, 7.889], [7.541, 9.771, 3.051], [5.683, 1.054, 4.871], [5.213, 6.006, 4.97], [3.844, 10.217, 6.08], [7.232, 7.493, 4.288], [5.738, 1.804, 9.811], [6.377, 1.279, 1.678], [8.644, 10.296, 0.511], [5.769, 9.383, 0.894]], "Si": [[6.049, 6.564, 3.704], [4.762, 8.84, 2.185], [1.594, 2.035, 7.559], [5.779, 2.366, 0.701], [7.911, 8.975, 4.366], [5.779, 8.983, 9.812], [9.7, 2.134, 9.03], [3.785, 5.845, 5.66], [1.786, 9.616, 1.513], [7.432, 4.725, 1.721], [6.764, 1.899, 8.559], [2.114, 4.686, 3.224], [8.662, 9.502, 9.753], [0.787, 1.891, 0.852], [8.295, 4.37, 8.158], [0.43, 9.241, 4.402], [6.905, 0.702, 5.892], [4.386, 0.108, 4.661], [1.886, 7.585, 6.777], [7.635, 6.735, 9.985], [2.602, 4.941, 8.15]]}}, "run_times": ["a learned potential's quench at 7 K/ps in LAMMPS, 4 melts to a run, 4 runs (397 to 402 atoms): 4,032 to 4,140 s each on 4 vCPUs (AMD EPYC).", "a learned potential's quench of 6 small cells in LAMMPS (78 atoms): 218 s on 4 vCPUs (AMD EPYC).", "r²SCAN relaxation, 6 runs (78 to 83 atoms): 25 to 63 s each on 16 vCPUs (AMD EPYC, Intel Xeon).", "r²SCAN single point, 6 runs (78 to 83 atoms): 6 to 11 s each on 16 vCPUs (AMD EPYC, Intel Xeon).", "HSE06 single point, 6 runs (78 to 83 atoms): 12 to 31 s each on 16 vCPUs (AMD EPYC, Intel Xeon)."]}